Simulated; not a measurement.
{"material": "I4mm Pb₂ZrTiO₆(110) [perovskite (100)] on C2/c Li₃TaO₄(001)", "family": "junctions of semiconductors and insulators", "design": {"substrate": "Li3TaO4", "film": "Pb2ZrTiO6", "fit": 1}, "method": "One abrupt interface between two stoichiometric slabs in vacuum, at 0 K, with the film strained to the substrate. Indices are on the axes of each space group's standard setting. Each crystal was relaxed beforehand in r²SCAN+rVV10 in VASP. The learned potential PET-MAD ranked its faces and endings, and with D3 chose the arrangement, and but for magnetic metals and some other magnets set the film's thinning and inner displacements and each slab's far face, which DFT holds as they are. r²SCAN+rVV10 in our DFT code (PAW, 480 eV, dipole correction) relaxed up to 6 Å on each side of the interface, and the same atoms of each slab alone, for up to three pairs of endings. The values are those of the pair with the highest work of separation less the cost of its two cuts, which is the potential's less what the bare slabs gain in DFT. Band edges are those of the unstrained bulk crystals in HSE06, plus any spin–orbit shift, lined up by the atoms' potentials in each slab's middle, and followed to the interface along any field there. The spin–orbit shifts of Li₃TaO₄ and Pb₂ZrTiO₆ are HSE06's own, on that build. They're how far the whole zone's edges move, against the mean potential, when the coupling is turned on.", "check_against_measurements": {"summary": "The valence offsets were compared with published measurements on 103 pairs, whatever face was measured, and the conduction offsets on 40, many of them derived from measured gaps. They were 0.91 and 0.93 eV off (root mean square). Half of the valence offsets were within 0.38 eV, but 19 missed by over 1 eV, and the worst by 3.9 eV. Sorted afterwards, those with a face that is said to be made neutral by a partly filled plane, or with a warning of a field, did no better than predicting no change, and those with a gap of over 6 eV were about 1.2 eV off. The work and the dipole are unchecked. About a fifth of the library was added after this comparison: most of its magnets, ordered alloys and semimetals, every crystal of over 24 atoms, and those with Pr, Nd or a noble gas.", "properties": {"valence offset": {"bar": "missed, with a mean error in a change of 0.92 eV, against a bar of 0.35 and 1.76 for predicting no change", "least_change_taken_as_resolved": "0.95 eV"}, "conduction offset": {"bar": "missed, with a mean error in a change of 0.70 eV, against a bar of 0.35 and 1.42 for predicting no change", "least_change_taken_as_resolved": "0.95 eV"}}}, "known_limit": "Our DFT code often warns that a k-mesh, which is shifted off Γ, lacks the crystal's symmetry. For 107 bulk crystals with that warning, the HSE06 gaps were within 0.1 eV of VASP's. Its effect on the slabs is untested.", "warnings": ["Only those faces of Li₃TaO₄ that have small cells were tried, so it may have one of lower energy.", "Pb₂ZrTiO₆ is a small ordered cell, which stands for a crystal whose mixed atoms are usually disordered. Its gap and band edges may differ from a random one's by a few tenths of an eV.", "Nothing tests how far the two crystals would react in time, or whether this interface could be grown. Other faces, endings or oxygen contents can give very different values."], "caution": "Some of these results are doubtful; see the notes after them.", "substrate": {"formula": "Li3TaO4", "space_group": "C2/c", "lattice_lengths_A": [8.431, 8.459, 9.246], "face": "(001)", "cells_in_the_ending": 1, "outer_planes_before_relaxing": "Li₃TaO₄, Li₃TaO₄ at 2.1 Å", "on_the_relaxed_bare_face": "each element's outermost atom lies at a depth of 0.0 Å for O, 0.2 Å for Li and 0.5 Å for Ta", "hse06_gap_eV": 6.16, "r2scan_rvv10_gap_without_spin_orbit_coupling_eV": 5.12, "spin_orbit_coupling_included": true, "bare_ionisation_energy_eV": 7.68, "bare_electron_affinity_eV": 1.52}, "film": {"formula": "Pb2ZrTiO6", "space_group": "I4mm", "lattice_lengths_A": [5.683, 5.683, 8.287], "face": "(110)", "cells_in_the_ending": 1, "outer_planes_before_relaxing": "ZrTiO₄, Pb₂O₂ at 2.0 Å", "on_the_relaxed_bare_face": "each element's outermost atom lies at a depth of 0.0 Å for O, 0.1 Å for Zr, 0.2 Å for Ti and 1.5 Å for Pb", "note": "The lattice lengths are the unstrained crystal's, and the bare levels the strained film's.", "hse06_gap_eV": 3.11, "r2scan_rvv10_gap_without_spin_orbit_coupling_eV": 2.58, "spin_orbit_coupling_included": true, "bare_ionisation_energy_eV": 5.83, "bare_electron_affinity_eV": 2.72}, "fit": "1 cell of Pb₂ZrTiO₆(110) on 1 of Li₃TaO₄(001), with [1-11] along [1-10], in 35.7 Å² and 130 atoms; the film is strained by +4.9% and +2.1% in the plane and −2.1% along its normal", "values": {"valence_offset_eV": 1.15, "conduction_offset_eV": -1.9, "work_of_separation_J_per_m2": 2.4, "shortest_distance_across_A": 2.0, "interface_dipole_eV": -0.69, "alignment": "straddling (type I), with the lower conduction edge in Pb₂ZrTiO₆ and the higher valence edge in Pb₂ZrTiO₆"}, "standard_errors": {"interface_dipole_eV": 0.02}, "definitions": {"valence_offset_eV": "The film's valence edge less the substrate's.", "conduction_offset_eV": "The film's conduction edge less the substrate's.", "work_of_separation_J_per_m2": "The energy to part the interface into two relaxed slabs, with the film still strained.", "shortest_distance_across_A": "The shortest distance between an atom of the substrate and one of the film.", "interface_dipole_eV": "How far joining raises the film's levels against the substrate's, from where a common vacuum level puts them.", "standard_errors": "Rough allowances for tied endings, a field in a slab, charge in r²SCAN's bands or a semimetal's gap on the k-mesh. They aren't statistical, and leave out the method's own error."}, "search": ["the learned potential PET-MAD, with D3's dispersion, relaxed 128 placings of 4 pairs of endings, and has a work of separation of 2.50 J/m² for this one", "Li₃TaO₄ ends, before relaxing and in one cell of its face, in Li₃TaO₄, Li₃TaO₄ at 2.1 Å", "Pb₂ZrTiO₆ ends, before relaxing and in one cell of its face, in ZrTiO₄, Pb₂O₂ at 2.0 Å", "Pb₂ZrTiO₆'s indices are on its ordered cell's axes, and its (110) is the (100) face of its parent perovskite"], "other_endings": ["in the same DFT with Li₃TaO₄ ending in Li₃TaO₄, Li₃TaO₄ at 2.2 Å, which ranks 0.00 J/m² behind: valence offset +1.15 eV, conduction offset −1.90 eV, dipole −0.65 eV and work of separation 2.40 J/m², with a bare ionisation energy of 7.63 eV for Li₃TaO₄ and Ti–O nearest across (its joined cell's furthest atom, of Pb, moved 0.53 Å; less sure, for a field in a slab and a slab that may have changed form)", "in the same DFT with Li₃TaO₄ ending in Li₃TaO₄, Li₃TaO₄ at 2.2 Å and Pb₂ZrTiO₆ ending in Pb₂O₂, ZrTiO₄ at 2.1 Å, which ranks 1.13 J/m² behind: valence offset +1.09 eV, conduction offset −1.96 eV, dipole −0.85 eV and work of separation 1.27 J/m², with a bare ionisation energy of 7.63 eV for Li₃TaO₄, a bare ionisation energy of 5.69 eV for Pb₂ZrTiO₆ and O–Ta nearest across (its joined cell's furthest atom, of Pb, moved 0.43 Å; less sure, for a slab that may have changed form)", "another pair of endings ties with the first, in this ranking or in the potential's alone, so its values could have come first"], "bonding": "shortest distance across 2.00 Å (Ti–O, the film's atom first); contacts within 1.17 times their covalent radii and 0.7 Å of both atoms' shortest: Ti–O 2.8 per nm² at 2.00 Å, O–Ta 2.8 per nm² at 2.02 Å, O–Li 5.6 per nm² at 2.06–2.11 Å, Zr–O 2.8 per nm² at 2.08 Å", "structure": {"cell_A": [[5.971, 0.0, 0.0], [-0.02, 5.971, 0.0], [0.0, 0.0, 51.84]], "symbols": "O Li O Ta Li O O Li Li O O Li Ta O Li O O Li O Ta Li O O Li Li O O Li Ta O Li O O Li O Ta Li O O Li Li O O Li Ta O Li O O Li O Ta Li O O Li Li O O Li Ta O Li O O Li O Ta Li O O Li Li O O Li Ta O Li O O Pb Pb O Zr Ti O O O O O Pb Pb O Zr Ti O O O O O Pb Pb O Zr Ti O O O O O Pb Pb O Zr Ti O O O O O Pb Pb O Zr Ti O O O O", "substrate_atoms": 80, "positions_from_the_learned_potential_A": [[0.97, 1.98, 6.62], [5.23, 0.83, 6.75], [3.63, 5.46, 6.55], [2.15, 0.55, 7.04], [5.08, 4.14, 6.85], [0.8, 5.2, 6.99], [3.64, 2.21, 7.06], [2.08, 3.59, 6.84], [0.75, 2.28, 8.88], [2.33, 0.77, 8.93], [5.16, 3.73, 8.92], [0.45, 5.23, 9.0], [3.95, 2.31, 8.96], [5.18, 0.87, 9.04], [3.83, 5.28, 9.17], [2.32, 3.64, 9.09], [3.62, 2.33, 10.96], [2.15, 0.76, 11.0], [0.79, 5.15, 11.0], [2.03, 3.72, 11.05], [5.47, 0.77, 11.05], [0.8, 2.31, 11.12], [3.64, 5.14, 11.16], [5.2, 3.74, 11.17], [3.72, 2.26, 13.01], [2.32, 3.82, 13.02], [5.16, 0.69, 13.06], [0.75, 1.99, 13.11], [3.72, 5.43, 13.12], [2.31, 0.7, 13.16], [0.73, 5.32, 13.2], [5.14, 3.84, 13.21], [3.8, 5.13, 15.08], [2.24, 3.65, 15.09], [0.67, 2.3, 15.12], [5.22, 3.53, 15.17], [2.23, 1.01, 15.18], [3.79, 2.3, 15.22], [0.64, 5.15, 15.27], [5.23, 0.73, 15.27], [3.73, 5.22, 17.13], [5.3, 3.83, 17.13], [2.18, 0.68, 17.18], [3.47, 2.25, 17.22], [0.94, 5.23, 17.23], [2.18, 3.81, 17.28], [0.83, 2.24, 17.31], [5.33, 0.67, 17.32], [0.63, 5.31, 19.19], [5.13, 3.74, 19.2], [3.78, 2.17, 19.24], [5.02, 0.75, 19.28], [2.48, 3.73, 19.29], [3.77, 5.29, 19.34], [0.66, 2.15, 19.38], [2.22, 0.76, 19.39], [0.71, 5.24, 21.26], [5.32, 0.83, 21.24], [2.16, 3.68, 21.29], [3.71, 4.98, 21.34], [0.75, 2.44, 21.34], [5.29, 3.67, 21.39], [3.72, 2.32, 21.42], [2.15, 0.86, 21.43], [0.82, 2.15, 23.3], [5.2, 0.67, 23.25], [3.63, 5.28, 23.33], [2.23, 0.55, 23.41], [5.17, 3.97, 23.38], [0.78, 5.3, 23.46], [3.66, 2.14, 23.51], [2.22, 3.73, 23.44], [0.75, 2.28, 25.37], [2.32, 0.86, 25.33], [5.12, 3.67, 25.31], [0.4, 5.2, 25.44], [3.83, 2.33, 25.49], [5.14, 0.85, 25.69], [3.78, 5.27, 25.62], [2.3, 3.63, 25.61], [1.93, 3.49, 45.29], [1.93, 1.26, 45.19], [5.53, 4.33, 45.16], [5.61, 0.66, 45.18], [2.41, 3.9, 43.36], [5.23, 0.98, 43.36], [0.68, 4.99, 43.28], [3.91, 2.25, 43.39], [0.92, 1.98, 43.22], [3.89, 5.27, 43.43], [5.34, 0.57, 41.43], [5.37, 4.19, 41.41], [2.16, 1.19, 41.24], [2.28, 3.58, 41.29], [5.19, 0.92, 39.4], [2.24, 3.98, 39.4], [3.71, 2.17, 39.4], [0.89, 5.16, 39.4], [3.8, 5.12, 39.4], [0.9, 2.16, 39.4], [2.36, 3.59, 37.5], [2.1, 1.19, 37.51], [5.08, 4.17, 37.34], [5.35, 0.6, 37.36], [2.2, 3.91, 35.46], [5.24, 1.0, 35.46], [0.71, 5.15, 35.47], [3.89, 2.17, 35.47], [0.82, 2.13, 35.47], [3.87, 5.15, 35.46], [5.35, 0.6, 33.57], [5.08, 4.17, 33.58], [2.11, 1.19, 33.41], [2.36, 3.59, 33.42], [5.26, 0.92, 31.53], [2.22, 4.01, 31.55], [3.67, 2.12, 31.52], [0.88, 5.21, 31.53], [3.77, 5.11, 31.55], [0.87, 2.19, 31.55], [2.35, 3.59, 29.64], [2.35, 1.23, 29.69], [4.92, 4.14, 29.31], [5.16, 0.64, 29.49], [2.07, 4.0, 27.64], [5.43, 0.94, 27.66], [0.57, 5.32, 27.54], [3.78, 2.24, 27.5], [0.69, 2.24, 27.69], [3.66, 5.2, 27.67]], "relaxed_positions_A": [[0.97, 1.98, 6.62], [5.23, 0.83, 6.75], [3.63, 5.46, 6.55], [2.15, 0.55, 7.04], [5.08, 4.14, 6.85], [0.8, 5.2, 6.99], [3.64, 2.21, 7.06], [2.08, 3.59, 6.84], [0.75, 2.28, 8.88], [2.33, 0.77, 8.93], [5.16, 3.73, 8.92], [0.45, 5.23, 9.0], [3.95, 2.31, 8.96], [5.18, 0.87, 9.04], [3.83, 5.28, 9.17], [2.32, 3.64, 9.09], [3.62, 2.33, 10.96], [2.15, 0.76, 11.0], [0.79, 5.15, 11.0], [2.03, 3.72, 11.05], [5.47, 0.77, 11.05], [0.8, 2.31, 11.12], [3.64, 5.14, 11.16], [5.2, 3.74, 11.17], [3.72, 2.26, 13.01], [2.32, 3.82, 13.02], [5.16, 0.69, 13.06], [0.75, 1.99, 13.11], [3.72, 5.43, 13.12], [2.31, 0.7, 13.16], [0.73, 5.32, 13.2], [5.14, 3.84, 13.21], [3.8, 5.13, 15.08], [2.24, 3.65, 15.09], [0.67, 2.3, 15.12], [5.22, 3.53, 15.17], [2.23, 1.01, 15.18], [3.79, 2.3, 15.22], [0.64, 5.15, 15.27], [5.23, 0.73, 15.27], [3.73, 5.22, 17.13], [5.3, 3.83, 17.13], [2.18, 0.68, 17.18], [3.47, 2.25, 17.22], [0.94, 5.23, 17.23], [2.18, 3.81, 17.28], [0.83, 2.24, 17.31], [5.33, 0.67, 17.32], [0.63, 5.31, 19.19], [5.13, 3.74, 19.2], [3.78, 2.17, 19.24], [5.02, 0.75, 19.28], [2.48, 3.73, 19.29], [3.77, 5.29, 19.34], [0.66, 2.15, 19.38], [2.22, 0.76, 19.39], [0.72, 5.24, 21.26], [5.31, 0.83, 21.25], [2.16, 3.68, 21.3], [3.72, 4.98, 21.34], [0.74, 2.44, 21.35], [5.29, 3.67, 21.39], [3.72, 2.32, 21.43], [2.16, 0.86, 21.44], [0.82, 2.15, 23.31], [5.2, 0.67, 23.26], [3.63, 5.28, 23.35], [2.23, 0.54, 23.42], [5.18, 3.97, 23.39], [0.78, 5.29, 23.46], [3.66, 2.15, 23.52], [2.22, 3.73, 23.44], [0.75, 2.27, 25.39], [2.32, 0.86, 25.33], [5.11, 3.67, 25.33], [0.41, 5.2, 25.45], [3.83, 2.34, 25.5], [5.14, 0.85, 25.69], [3.77, 5.27, 25.63], [2.3, 3.63, 25.63], [1.93, 3.49, 45.3], [1.93, 1.26, 45.2], [5.53, 4.33, 45.17], [5.61, 0.66, 45.18], [2.41, 3.9, 43.37], [5.23, 0.98, 43.37], [0.68, 4.99, 43.29], [3.91, 2.26, 43.4], [0.92, 1.98, 43.23], [3.89, 5.27, 43.44], [5.34, 0.57, 41.44], [5.37, 4.19, 41.42], [2.16, 1.19, 41.25], [2.28, 3.58, 41.3], [5.19, 0.92, 39.41], [2.24, 3.98, 39.41], [3.71, 2.17, 39.41], [0.89, 5.16, 39.41], [3.8, 5.12, 39.41], [0.9, 2.16, 39.41], [2.36, 3.59, 37.51], [2.1, 1.19, 37.52], [5.08, 4.18, 37.35], [5.35, 0.61, 37.37], [2.2, 3.91, 35.47], [5.24, 1.0, 35.47], [0.71, 5.16, 35.48], [3.89, 2.17, 35.48], [0.82, 2.14, 35.48], [3.87, 5.15, 35.47], [5.35, 0.61, 33.58], [5.08, 4.17, 33.59], [2.11, 1.19, 33.42], [2.36, 3.59, 33.43], [5.26, 0.93, 31.55], [2.22, 4.0, 31.56], [3.68, 2.13, 31.52], [0.87, 5.2, 31.54], [3.76, 5.11, 31.55], [0.88, 2.2, 31.56], [2.36, 3.59, 29.65], [2.37, 1.22, 29.66], [4.91, 4.15, 29.36], [5.14, 0.64, 29.5], [2.06, 4.02, 27.65], [5.42, 0.94, 27.67], [0.56, 5.33, 27.56], [3.79, 2.22, 27.51], [0.69, 2.23, 27.7], [3.66, 5.21, 27.69]], "largest_force_eV_per_A": 0.031}, "notes_on_the_results": {"warnings": ["The slab of Pb₂ZrTiO₆ carries a field, by which its levels are put 0.14 eV lower at the interface than in its middle. The values are less sure for that.", "In the slab of Pb₂ZrTiO₆, the elements' potentials have shifted from the bulk's by amounts that differ by 0.30 eV, and their mean places its edges.", "In the joined cell, through much of the slab of Pb₂ZrTiO₆, some distances between neighbours have changed by about 0.3 Å beyond any strain, so it may no longer have the structure that is named.", "The comparison with measurements had no search of the whole zone, and took every spin–orbit shift from r²SCAN, so it doesn't test how the edges of Li₃TaO₄ and Pb₂ZrTiO₆ are found here."]}, "run_times": ["structure search with the learned potential PET-MAD and D3 (130 atoms): 680 s on 16 vCPUs (AMD EPYC).", "r²SCAN+rVV10 potentials and edges of a bulk crystal in our DFT code, 2 runs (10 to 32 atoms): 7 to 25 s each on 16 vCPUs (AMD EPYC).", "HSE06 band edges of a bulk crystal in our DFT code (32 atoms): 13 s on 60 vCPUs (AMD EPYC).", "HSE06 band edges of a bulk crystal in our DFT code (10 atoms): 39 s on 16 vCPUs (Intel Xeon).", "r²SCAN+rVV10 relaxation of a slab in our DFT code, 7 runs (50 to 130 atoms): 62 to 331 s each on 16 vCPUs (AMD EPYC, Intel Xeon).", "r²SCAN+rVV10 single point of a slab in our DFT code, 7 runs (50 to 130 atoms): 31 to 163 s each on 16 vCPUs (AMD EPYC, Intel Xeon).", "HSE06 band edges of Li₃TaO₄, at listed points and over the zone, in our DFT code (32 atoms): 23 s on 16 vCPUs (AMD EPYC).", "HSE06 band edges of Li₃TaO₄ over the zone, without and with spin–orbit coupling, each started from r²SCAN, in our DFT code (32 atoms): 456 s on 60 vCPUs (Intel Xeon).", "HSE06 band edges of Pb₂ZrTiO₆, at listed points and over the zone, in our DFT code (10 atoms): 21 s on 16 vCPUs (AMD EPYC).", "HSE06 band edges of Pb₂ZrTiO₆ over the zone, without and with spin–orbit coupling, each started from r²SCAN, in our DFT code (10 atoms): 351 s on 16 vCPUs (Intel Xeon)."]}